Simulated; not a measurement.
{"material": "P-3m1 Pr₂O₂Se(01-11) on P4/nmm AgLaOS(103)", "family": "junctions of semiconductors and insulators", "design": {"substrate": "AgLaOS", "film": "Pr2O2Se", "fit": 1}, "method": "One abrupt interface between two stoichiometric slabs in vacuum, at 0 K, with the film strained to the substrate. Indices are on the axes of each space group's standard setting. Each crystal was relaxed beforehand in r²SCAN+rVV10 in VASP. The learned potential PET-MAD ranked its faces and endings, and with D3 chose the arrangement, and but for magnetic metals and some other magnets set the film's thinning and inner displacements and each slab's far face, which DFT holds as they are. r²SCAN+rVV10 in our DFT code (PAW, 480 eV, dipole correction) relaxed up to 6 Å on each side of the interface, and the same atoms of each slab alone, for up to three pairs of endings. The values are those of the pair with the highest work of separation less the cost of its two cuts, which is the potential's less what the bare slabs gain in DFT. Band edges are those of the unstrained bulk crystals in HSE06, plus any spin–orbit shift from r²SCAN in VASP, lined up by the atoms' potentials in each slab's middle, and followed to the interface along any field there.", "check_against_measurements": {"summary": "The valence offsets were compared with published measurements on 103 pairs, whatever face was measured, and the conduction offsets on 40, many of them derived from measured gaps. They were 0.91 and 0.93 eV off (root mean square). Half of the valence offsets were within 0.38 eV, but 19 missed by over 1 eV, and the worst by 3.9 eV. Sorted afterwards, those with a face that is said to be made neutral by a partly filled plane, or with a warning of a field, did no better than predicting no change, and those with a gap of over 6 eV were about 1.2 eV off. The work and the dipole are unchecked. About a fifth of the library was added after this comparison: most of its magnets, ordered alloys and semimetals, every crystal of over 24 atoms, and those with Pr, Nd or a noble gas.", "properties": {"valence offset": {"bar": "missed, with a mean error in a change of 0.92 eV, against a bar of 0.35 and 1.76 for predicting no change", "least_change_taken_as_resolved": "0.95 eV"}, "conduction offset": {"bar": "missed, with a mean error in a change of 0.70 eV, against a bar of 0.35 and 1.42 for predicting no change", "least_change_taken_as_resolved": "0.95 eV"}}}, "warnings": ["The 4f electrons of Pr are held in the core, as for a trivalent atom, by pslibrary's PAW files with an added f projector that was set by agreement with VASP.", "In real Pr₂O₂Se, 4f levels can lie inside this gap, which may then be narrower, and neither code has them.", "Nothing tests how far the two crystals would react in time, or whether this interface could be grown. Other faces, endings or oxygen contents can give very different values."], "caution": "Some of these results are doubtful; see the notes after them.", "substrate": {"formula": "AgLaOS", "space_group": "P4/nmm", "lattice_lengths_A": [4.052, 4.052, 9.009], "face": "(103)", "cells_in_the_ending": 1, "outer_planes_before_relaxing": "AgLaOS, AgLaOS at 1.1 Å, AgLaOS at 2.5 Å", "on_the_relaxed_bare_face": "each element's outermost atom lies at a depth of 0.0 Å for O, 0.1 Å for S, 0.4 Å for La and 0.4 Å for Ag", "hse06_gap_eV": 2.39, "r2scan_rvv10_gap_without_spin_orbit_coupling_eV": 1.77, "spin_orbit_coupling_included": true, "bare_ionisation_energy_eV": 5.45, "bare_electron_affinity_eV": 3.06}, "film": {"formula": "Pr2O2Se", "space_group": "P-3m1", "lattice_lengths_A": [4.028, 4.028, 7.082], "face": "(01-11)", "cells_in_the_ending": 1, "outer_planes_before_relaxing": "O, Pr₂Se at 0.9 Å, O at 1.8 Å", "on_the_relaxed_bare_face": "each element's outermost atom lies at a depth of 0.0 Å for O, 0.5 Å for Se and 0.6 Å for Pr", "note": "The lattice lengths are the unstrained crystal's, and the bare levels the strained film's.", "hse06_gap_eV": 3.0, "r2scan_rvv10_gap_without_spin_orbit_coupling_eV": 2.47, "spin_orbit_coupling_included": true, "bare_ionisation_energy_eV": 5.23, "bare_electron_affinity_eV": 2.23}, "fit": "2 cells of Pr₂O₂Se(01-11) on 1 of AgLaOS(103), with [2-1-10] along [010], in 61.3 Å² and 124 atoms; the film is strained by +0.6% and −4.2% in the plane and +1.1% along its normal", "values": {"valence_offset_eV": 0.23, "conduction_offset_eV": 0.84, "work_of_separation_J_per_m2": 1.04, "shortest_distance_across_A": 2.39, "interface_dipole_eV": 0.01, "alignment": "staggered (type II), with the lower conduction edge in AgLaOS and the higher valence edge in Pr₂O₂Se"}, "standard_errors": {"valence_offset_eV": 0.3, "conduction_offset_eV": 0.3, "interface_dipole_eV": 0.04, "shortest_distance_across_A": 0.05}, "definitions": {"valence_offset_eV": "The film's valence edge less the substrate's.", "conduction_offset_eV": "The film's conduction edge less the substrate's.", "work_of_separation_J_per_m2": "The energy to part the interface into two relaxed slabs, with the film still strained.", "shortest_distance_across_A": "The shortest distance between an atom of the substrate and one of the film.", "interface_dipole_eV": "How far joining raises the film's levels against the substrate's, from where a common vacuum level puts them.", "standard_errors": "Rough allowances for tied endings, a field in a slab, charge in r²SCAN's bands or a semimetal's gap on the k-mesh. They aren't statistical, and leave out the method's own error."}, "search": ["the learned potential PET-MAD, with D3's dispersion, relaxed 32 placings of 2 pairs of endings, and has a work of separation of 1.11 J/m² for this one", "AgLaOS ends, before relaxing and in one cell of its face, in AgLaOS, AgLaOS at 1.1 Å, AgLaOS at 2.5 Å", "Pr₂O₂Se ends, before relaxing and in one cell of its face, in O, Pr₂Se at 0.9 Å, O at 1.8 Å", "the potential has no spin, and was given La in place of Pr"], "other_endings": ["in the same DFT with AgLaOS ending in Ag, LaOS at 1.3 Å, AgLaOS at 2.3 Å, which ranks 0.03 J/m² behind: valence offset −0.37 eV, conduction offset +0.24 eV, dipole −0.07 eV and work of separation 1.03 J/m², with a bare ionisation energy of 4.94 eV for AgLaOS and O–Ag nearest across (its joined cell's furthest atom, of Ag, moved 1.18 Å)", "another pair of endings ties with the first, in this ranking or in the potential's alone, so its values could have come first"], "bonding": "shortest distance across 2.39 Å (Pr–O, the film's atom first); contacts within 1.17 times their covalent radii and 0.7 Å of both atoms' shortest: Pr–O 1.6 per nm² at 2.39 Å, O–La 1.6 per nm² at 2.52 Å, Se–Ag 3.3 per nm² at 2.62–2.93 Å, Pr–S 3.3 per nm² at 3.11–3.21 Å, Pr–Ag 1.6 per nm² at 3.11 Å, Se–La 3.3 per nm² at 3.28–3.50 Å, Pr–La 1.6 per nm² at 3.68 Å", "structure": {"cell_A": [[4.052, 0.0, 0.0], [0.0, 15.131, 0.0], [0.0, 0.0, 50.4]], "symbols": "Ag O S La La S Ag O Ag O S La La S Ag O Ag O S La La S Ag O Ag O S La La S Ag O Ag O S La La S Ag O Ag O S La La S Ag O Ag O S La La S Ag O Ag O S La La S Ag O O Pr Se Pr O O Pr Se Pr O O Pr Se Pr O O Pr Se Pr O O Pr Se Pr O O Pr Se Pr O O Pr Se Pr O O Pr Se Pr O O Pr Se Pr O O Pr Se Pr O O Pr Se Pr O O Pr Se Pr O", "substrate_atoms": 64, "positions_from_the_learned_potential_A": [[2.03, 5.27, 7.06], [4.05, 13.47, 6.6], [2.02, 2.95, 6.68], [4.05, 0.67, 6.93], [2.02, 12.72, 7.48], [0.0, 10.25, 7.5], [4.05, 7.76, 8.06], [2.03, 15.02, 7.85], [2.03, 9.5, 8.91], [4.05, 1.45, 9.13], [2.02, 6.55, 9.08], [4.05, 3.77, 9.25], [2.02, 0.73, 10.09], [0.0, 13.38, 10.02], [4.05, 10.78, 10.29], [2.03, 3.12, 10.25], [2.03, 12.38, 11.45], [0.0, 4.8, 11.4], [2.03, 9.69, 11.62], [0.0, 7.15, 11.64], [2.03, 4.06, 12.42], [0.0, 1.52, 12.44], [0.0, 13.98, 12.63], [2.03, 6.42, 12.63], [2.03, 0.48, 13.84], [0.0, 8.05, 13.84], [2.03, 12.95, 14.03], [0.0, 10.41, 14.06], [2.03, 7.31, 14.83], [0.0, 4.77, 14.86], [0.0, 2.11, 15.05], [2.03, 9.67, 15.05], [2.03, 3.74, 16.25], [0.0, 11.3, 16.25], [2.03, 1.07, 16.44], [0.0, 13.66, 16.47], [2.03, 10.57, 17.24], [0.0, 8.03, 17.27], [0.0, 5.36, 17.46], [2.03, 12.93, 17.46], [2.03, 6.99, 18.66], [0.0, 14.56, 18.66], [2.03, 4.33, 18.85], [0.0, 1.79, 18.88], [2.03, 13.82, 19.65], [4.04, 11.3, 19.67], [4.0, 8.67, 19.88], [2.04, 1.07, 19.88], [1.88, 10.3, 21.14], [0.01, 2.69, 21.09], [2.05, 7.6, 21.24], [0.03, 5.08, 21.19], [2.01, 1.98, 22.06], [0.08, 14.52, 22.09], [3.79, 11.95, 22.28], [2.06, 4.32, 22.2], [1.6, 13.34, 23.78], [0.08, 5.99, 23.37], [2.07, 10.77, 23.74], [0.12, 8.41, 23.7], [2.1, 5.29, 24.3], [4.02, 2.6, 24.87], [3.5, 0.17, 24.39], [2.16, 7.61, 24.6], [2.34, 10.47, 43.8], [0.31, 11.51, 43.24], [0.31, 6.28, 43.37], [2.33, 8.45, 42.81], [0.31, 9.46, 42.02], [0.31, 12.05, 40.86], [2.34, 13.07, 40.06], [2.34, 7.73, 39.86], [0.31, 9.97, 39.71], [2.34, 11.01, 38.94], [2.34, 13.53, 37.63], [2.34, 7.01, 36.84], [0.31, 9.23, 36.7], [2.34, 11.44, 36.56], [0.31, 12.48, 35.77], [2.34, 7.44, 34.46], [0.32, 8.48, 33.67], [2.34, 10.7, 33.53], [0.31, 12.92, 33.4], [0.31, 6.4, 32.61], [0.3, 8.94, 31.23], [2.33, 9.96, 30.36], [0.31, 12.15, 30.04], [0.3, 6.84, 30.18], [2.32, 7.86, 29.37], [2.29, 10.42, 27.85], [0.28, 11.29, 26.92], [2.39, 13.62, 26.27], [2.25, 8.21, 26.9], [0.21, 9.19, 26.08], [0.31, 2.9, 43.8], [2.34, 3.95, 43.24], [2.34, 13.84, 43.37], [0.31, 0.88, 42.81], [2.34, 1.89, 42.02], [2.34, 4.48, 40.86], [0.31, 5.5, 40.06], [0.31, 0.16, 39.86], [2.33, 2.4, 39.71], [0.31, 3.44, 38.94], [0.31, 5.96, 37.63], [0.32, 14.57, 36.84], [2.34, 1.66, 36.7], [0.31, 3.88, 36.56], [2.34, 4.92, 35.77], [0.31, 15.01, 34.46], [2.34, 0.92, 33.67], [0.31, 3.14, 33.53], [2.34, 5.35, 33.4], [2.34, 13.96, 32.61], [2.35, 1.37, 31.37], [0.32, 2.38, 30.58], [2.34, 4.64, 30.4], [2.35, 14.44, 30.23], [0.33, 0.2, 29.66], [0.34, 2.96, 28.34], [2.37, 3.6, 27.54], [0.25, 5.9, 26.96], [0.36, 0.66, 27.3], [2.38, 1.29, 27.98]], "relaxed_positions_A": [[2.03, 5.27, 7.06], [4.05, 13.47, 6.6], [2.02, 2.95, 6.68], [4.05, 0.67, 6.93], [2.02, 12.72, 7.48], [0.0, 10.25, 7.5], [4.05, 7.76, 8.06], [2.03, 15.02, 7.85], [2.03, 9.5, 8.91], [4.05, 1.45, 9.13], [2.02, 6.55, 9.08], [4.05, 3.77, 9.25], [2.02, 0.73, 10.09], [0.0, 13.38, 10.02], [4.05, 10.78, 10.29], [2.03, 3.12, 10.25], [2.03, 12.38, 11.45], [0.0, 4.8, 11.4], [2.03, 9.69, 11.62], [0.0, 7.15, 11.64], [2.03, 4.06, 12.42], [0.0, 1.52, 12.44], [0.0, 13.98, 12.63], [2.03, 6.42, 12.63], [2.03, 0.48, 13.84], [0.0, 8.05, 13.84], [2.03, 12.95, 14.03], [0.0, 10.41, 14.06], [2.03, 7.31, 14.83], [0.0, 4.77, 14.86], [0.0, 2.11, 15.05], [2.03, 9.67, 15.05], [2.03, 3.74, 16.25], [0.0, 11.3, 16.25], [2.03, 1.07, 16.44], [0.0, 13.66, 16.47], [2.03, 10.57, 17.24], [0.0, 8.03, 17.27], [0.0, 5.36, 17.46], [2.03, 12.93, 17.46], [2.03, 6.99, 18.66], [0.0, 14.56, 18.66], [2.03, 4.33, 18.85], [0.0, 1.79, 18.88], [2.03, 13.81, 19.66], [4.04, 11.29, 19.68], [4.01, 8.67, 19.89], [2.03, 1.07, 19.88], [1.92, 10.31, 21.14], [-0.0, 2.7, 21.09], [2.04, 7.6, 21.24], [0.02, 5.11, 21.21], [2.01, 1.99, 22.05], [0.12, 14.5, 22.1], [3.86, 11.93, 22.36], [2.05, 4.34, 22.21], [1.63, 13.39, 23.87], [0.06, 6.02, 23.39], [2.04, 10.79, 23.71], [0.11, 8.44, 23.76], [2.09, 5.32, 24.32], [3.92, 2.62, 24.94], [3.57, 0.21, 24.36], [2.15, 7.63, 24.64], [2.32, 10.36, 43.76], [0.3, 11.41, 43.21], [0.29, 6.17, 43.33], [2.32, 8.34, 42.77], [0.3, 9.36, 41.99], [0.3, 11.95, 40.82], [2.32, 12.96, 40.02], [2.32, 7.62, 39.83], [0.29, 9.86, 39.68], [2.32, 10.9, 38.9], [2.33, 13.43, 37.59], [2.33, 6.9, 36.8], [0.3, 9.12, 36.66], [2.32, 11.34, 36.52], [0.3, 12.38, 35.73], [2.33, 7.34, 34.43], [0.3, 8.38, 33.64], [2.32, 10.6, 33.5], [0.3, 12.82, 33.36], [0.3, 6.29, 32.57], [0.29, 8.85, 31.24], [2.31, 9.87, 30.4], [0.29, 12.07, 30.12], [0.28, 6.76, 30.18], [2.31, 7.78, 29.35], [2.28, 10.4, 27.96], [0.26, 11.3, 27.09], [2.38, 13.58, 26.37], [2.24, 8.24, 26.95], [0.2, 9.22, 26.16], [0.3, 2.8, 43.76], [2.32, 3.84, 43.21], [2.32, 13.74, 43.33], [0.29, 0.78, 42.77], [2.32, 1.79, 41.99], [2.33, 4.38, 40.82], [0.3, 5.4, 40.02], [0.3, 0.06, 39.83], [2.32, 2.3, 39.68], [0.3, 3.34, 38.9], [0.3, 5.86, 37.59], [0.3, 14.47, 36.8], [2.32, 1.56, 36.66], [0.3, 3.77, 36.52], [2.32, 4.82, 35.73], [0.3, 14.9, 34.43], [2.33, 0.81, 33.64], [0.3, 3.03, 33.5], [2.32, 5.25, 33.36], [2.32, 13.86, 32.57], [2.33, 1.29, 31.35], [0.31, 2.27, 30.54], [2.32, 4.56, 30.39], [2.34, 14.36, 30.23], [0.31, 0.09, 29.6], [0.33, 2.91, 28.32], [2.37, 3.6, 27.57], [0.24, 5.9, 26.97], [0.35, 0.67, 27.32], [2.37, 1.3, 28.08]], "largest_force_eV_per_A": 0.036}, "notes_on_the_results": {"warnings": ["In the slab of Pr₂O₂Se, the elements' potentials have shifted from the bulk's by amounts that differ by 0.31 eV, and their mean places its edges.", "The joined cell has rearranged, moving an atom of O in Pr₂O₂Se by 1.9 Å, and another search could end elsewhere."]}, "run_times": ["structure search with the learned potential PET-MAD and D3 (124 atoms): 311 s on 16 vCPUs (AMD EPYC).", "r²SCAN+rVV10 potentials and edges of a bulk crystal in our DFT code, 2 runs (5 to 8 atoms): 7 to 13 s each on 16 vCPUs (AMD EPYC, Intel Xeon).", "HSE06 band edges of a bulk crystal in our DFT code (8 atoms): 17 s on 16 vCPUs (Intel Xeon).", "HSE06 band edges of a bulk crystal in our DFT code (5 atoms): 22 s on 16 vCPUs (AMD EPYC).", "r²SCAN+rVV10 relaxation of a slab in our DFT code, 5 runs (60 to 124 atoms): 99 to 1,222 s each on 16 vCPUs (Intel Xeon).", "r²SCAN+rVV10 single point of a slab in our DFT code, 5 runs (60 to 124 atoms): 48 to 315 s each on 16 vCPUs (AMD EPYC, Intel Xeon)."]}